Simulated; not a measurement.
{"formula": "Rh5ZnIn4", "space_group": "P4/mmm", "property": "plasma frequency and Fermi velocity", "method": {"name": "r²SCAN", "program": "The DFT code and BoltzTraP2 26.3.1", "known_error": "In our tests on 28 metals, its plasma frequencies missed the measured ones by 13% in the median and were mostly too high, most of all in the magnets Fe and FeSn, at 1.7 and 2.6 times the measured."}, "notes": ["BoltzTraP2 interpolated the bands from 840 irreducible k-points. The sums over the Fermi surface are at 300 K, without spin–orbit coupling. The plasma frequency is Drude's, unscreened. All electrons are taken to have one mean free path λ, which isn't calculated. Correlations that make electrons heavier are left out."], "caution": "The crystal's structure or ground state is in some doubt; see the notes after the results.", "structure": {"cell": {"a": 3.168, "c": 15.749}, "sites": [["Rh", "1a", 0, 0, 0], ["Rh", "2g", 0, 0, 0.2048], ["Rh", "2g", 0, 0, 0.4093], ["Zn", "1d", 0.5, 0.5, 0.5], ["In", "2h", 0.5, 0.5, 0.1032], ["In", "2h", 0.5, 0.5, 0.3101]], "relaxed_in": "r²SCAN", "starting_structure": "a guess, made by putting other elements into a known structure and scaling its cell"}, "values": {"plasma_frequency_eV": 4.47, "rms_fermi_velocity_1e5_m_per_s": 7.62, "resistivity_times_mean_free_path_1e-16_ohm_m2": 21.2, "lowest_plasma_frequency_eV": 4.04, "highest_plasma_frequency_eV": 4.67, "resistivity_times_mean_free_path_along_best_axis_1e-16_ohm_m2": 19.3, "resistivity_times_mean_free_path_along_worst_axis_1e-16_ohm_m2": 26.3}, "ground_state": {"method": "r²SCAN", "program": "dft", "energy_above_hull_meV_per_atom": 4, "magnetic_order": "none"}, "notes_on_the_results": {"notes": ["The plasma frequency is 4.67 eV in the ab plane and 4.04 along c, with a root mean square of 4.47. On their own k-mesh, these sums have 0.21 states per eV and atom at the Fermi level.", "The resistivity times λ is 19.3 × 10⁻¹⁶ Ω m² in the ab plane and 26.3 along c, with a harmonic mean of 21.2.", "The remaining notes are on the crystal's structure and ground state.", "The crystal's relaxation moved far from the starting structure."]}, "run_times": {"this_property": ["r²SCAN single point with band energies (10 atoms, 288 k-points, bands at 63 k-points): 16 s on 4 vCPUs (Intel Xeon).", "r²SCAN single point with band energies, 6 runs (10 atoms, 288 k-points): from 14 s (bands at 840 k-points) to 35 s (bands at 320 k-points) on 16 vCPUs (Intel Xeon), summing to 2.2 min.", "BoltzTraP2, band interpolation and Boltzmann transport, 4 runs (10 atoms, 13 bands): from 9 s (330 irreducible k-points) to 14 s (840 irreducible k-points) on 4 vCPUs (AMD EPYC), summing to 46 s.", "Together these used 39 vCPU-minutes."]}}